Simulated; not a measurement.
{"property": "nucleation of a metal on a surface: a small cluster, flat against heaped", "metal": "Pt", "atoms": 3, "substrate": "bare rutile TiO₂(110)", "series": ["Pt clusters on bare rutile TiO₂(110), by the number of atoms", "Clusters of 3 atoms on bare rutile TiO₂(110), by the metal", "Clusters of 3 Pt atoms, by the substrate"], "slab": "The slab was cut from the bulk crystal, with 3 trilayers, of which the lowest is held. Its back has split water, which stands in for the crystal below. Its cell has 126 atoms. Binding on this face swings with the number of layers. The slab's highest filled level lies in its lower half, about 0.3 eV inside the upper half's gap.", "method": "Plane-wave PAW DFT, with a dipole correction, a 2×2 k-mesh and 0.03 eV of Gaussian smearing, from which the energies are extrapolated to none. r²SCAN+rVV10 (cutoff 570 eV) chose the structures. PBEsol (510 eV) and rev-vdW-DF2 (510 eV) relaxed those again wherever they give a value, with no wider search. All are on r²SCAN+rVV10's lattice. In the DFT code each final energy had a search for lower electronic states with collinear spins, which doesn't try every magnetic order. There is no spin–orbit, zero-point or thermal term, and no vibrations were calculated. The free atom is in each method's lowest state, which needn't be the real atom's.", "search": "The learned potentials PET-MAD-S v1.6.0 and PET-OMat-S v1.0.0 (with D3) and a third one relaxed 370 random, grown and altered starts, and any that split or came within 4.3 Å of its periodic image was dropped. r²SCAN+rVV10 at 450 eV on a 1×1 k-mesh shifted off Γ began to relax 18 of their low structures, and went on with 8, of which 2 had the full settings. A potential also chose some of the relaxations' steps, but every structure here ends on DFT's own forces (at most 0.06 eV/Å, or 0.08 in the other relaxed methods).", "definitions": "A cluster is heaped if an atom sits on top of others, or stands over 1.2 Å above one and clearly further from the slab, so an upright one counts. Any other is called flat, and can be tilted, puckered or even three-dimensional. Either may be a saddle. One under which a bond of the slab has parted counts apart, as reacted. Reactions, alloying and defects weren't searched for. But for their difference, the energies are of the lower of flat and heaped, and a positive binding is a gain.", "known_errors": "This method missed our own marks against measurements. In r²SCAN+rVV10, dimers' binding on metals had a median error of 47% (0.09 eV; always guessing the measured median gives 34%), too strong in 6 of 14, with the right sign in 10 of 11 changes over 0.1 eV. Lone atoms' binding, nearly all on metals, had a median error of 26% (0.53 eV; always guessing the measured median gives 15%), too strong in 21 of 26, with the right sign in 48 of 62 changes over 0.1 eV. Whether the flat cluster of six is the lower gave the observed wetting in 50 of 59 pairs, and wrongly said 'wets' in 9 and 'does not wet' in 0, while guessing that metals alone are wetted gets 50. No nitride, silica or passivated face was among these. A search of twice the effort from another seed, on 25 random pairs of this sort, ended over 0.1 eV lower for 8 of 129 structures and as much higher for 1 (by at most 1.2 eV, or 11% of that one's binding against free atoms). It found 6 forms that the first hadn't, and missed 3. With a denser mesh (and a metal one layer thicker) or a wider sheet, the binding per atom of 12 clusters of four against free atoms moved by at most 0.09 eV (2%). Heaped less flat moved by at most 0.11 eV (10% of its mean size), but for one case whose new search missed the lowest heap, by 2.0 eV.", "doubts": ["Some of these results are doubtful; see the notes after them."], "energies_eV": {"heaped less flat, for the whole cluster (positive if flat is lower)": {"r²SCAN+rVV10": -0.07, "PBEsol": -0.13, "rev-vdW-DF2": -0.13}, "binding per atom, against lone adatoms": {"r²SCAN+rVV10": 1.33, "PBEsol": 1.45, "rev-vdW-DF2": 1.28}, "binding of the last atom, against a lone adatom": {"r²SCAN+rVV10": 2.26, "PBEsol": 2.65, "rev-vdW-DF2": 2.54}, "energy per atom over the bulk metal": {"r²SCAN+rVV10": 2.21, "PBEsol": 2.26, "rev-vdW-DF2": 2.09}, "binding per atom, against free atoms": {"r²SCAN+rVV10": 3.9, "PBEsol": 4.16, "rev-vdW-DF2": 3.81}}, "agreement_on_the_sign": {"heaped less flat, for the whole cluster (positive if flat is lower)": "all 3 methods agree", "binding per atom, against lone adatoms": "all 3 methods agree"}, "structures_in_r²SCAN+rVV10": {"surface_cell_ang": [[10.97, 0.0], [3.31, 10.46]], "flat": {"shape": "planar", "raised_atoms": 0, "distances_between_neighbours_ang": [2.45, 2.48, 2.52], "each_atom's_nearest_in_the_slab_ang": ["Ti 2.75, O 3.08, O 3.08", "O 2.10", "O 2.09, O 2.28"], "heights_over_the_clean_slab's_highest_atom_but_H_ang": [1.35, 1.03, 0.71], "largest_move_of_a_slab_atom_but_H_ang": 0.42, "bader_charge_e": 0.27, "atoms'_Hirshfeld_moments_muB": [0.0, 0.0, 0.0], "moment_of_the_cell_muB": 0.0, "highest_filled_and_lowest_empty_level_on_the_mesh_from_the_vacuum_eV": [-5.8, -4.93], "binding_within_the_cluster_lifted_off_and_frozen_eV": 7.39, "binding_of_that_frozen_cluster_to_the_slab_eV": 4.25, "distance_to_its_periodic_image_ang": 8.6, "atoms_from_its_middle_ang": ["Pt 0.84 1.09 0.32", "Pt 0.53 -1.36 0.00", "Pt -1.38 0.27 -0.32"], "nearest_slab_atoms_ang": ["O -2.50 1.88 -1.03", "O 1.12 -3.10 -1.00", "O -2.67 -0.56 -2.01", "Ti -0.54 -0.76 -2.34", "O -0.22 1.30 -2.57", "O 1.35 -0.69 -2.53", "Ti 1.61 1.21 -2.32", "O -0.18 3.64 -1.07", "Ti 2.47 -2.34 -2.20", "O -1.19 -2.55 -2.32", "O 3.56 -1.47 -1.05", "Ti -3.87 1.11 -2.16", "Ti -1.38 2.89 -2.22"]}, "heaped": {"shape": "planar", "raised_atoms": 1, "distances_between_neighbours_ang": [2.41, 2.46, 2.52], "each_atom's_nearest_in_the_slab_ang": ["O 3.81", "O 2.10", "O 2.14, O 2.18, Ti 2.42"], "heights_over_the_clean_slab's_highest_atom_but_H_ang": [2.61, 1.16, 0.81], "largest_move_of_a_slab_atom_but_H_ang": 0.32, "bader_charge_e": 0.26, "atoms'_Hirshfeld_moments_muB": [0.0, 0.0, 0.0], "moment_of_the_cell_muB": 0.0, "highest_filled_and_lowest_empty_level_on_the_mesh_from_the_vacuum_eV": [-5.43, -4.92], "binding_within_the_cluster_lifted_off_and_frozen_eV": 7.41, "binding_of_that_frozen_cluster_to_the_slab_eV": 4.3, "distance_to_its_periodic_image_ang": 9.3, "atoms_from_its_middle_ang": ["Pt -0.85 -0.17 1.08", "Pt 0.93 -1.05 -0.37", "Pt -0.08 1.23 -0.72"], "nearest_slab_atoms_ang": ["O 2.03 -2.43 -1.51", "O -1.58 2.54 -1.50", "O 0.73 1.94 -2.62", "Ti 0.24 -0.13 -2.69", "O -1.75 0.08 -2.78", "O -0.32 -1.96 -2.87", "O 2.21 -0.08 -2.85", "Ti -0.48 3.59 -2.66", "Ti 0.93 -3.52 -2.65", "O 0.68 4.40 -1.53"]}}, "lone_adatom": {"binding_against_the_free_atom_eV": {"r²SCAN+rVV10": 2.57, "PBEsol": 2.71, "rev-vdW-DF2": 2.53}, "in_r²SCAN+rVV10": {"each_atom's_nearest_in_the_slab_ang": ["O 1.94"], "heights_over_the_clean_slab's_highest_atom_but_H_ang": [0.98], "largest_move_of_a_slab_atom_but_H_ang": 0.32, "bader_charge_e": 0.1, "atoms'_Hirshfeld_moments_muB": [0.0], "moment_of_the_cell_muB": 0.0, "highest_filled_and_lowest_empty_level_on_the_mesh_from_the_vacuum_eV": [-6.34, -4.78]}}, "free_atom's_unpaired_electrons": {"r²SCAN+rVV10": 2.0, "PBEsol": 2.0, "rev-vdW-DF2": 2.0, "HSE06+D3(BJ)": 2.0}, "bulk_metal_cohesive_energy_eV": {"r²SCAN+rVV10": 6.11, "PBEsol": 6.41, "rev-vdW-DF2": 5.9}, "clean_slab_in_r²SCAN+rVV10": {"band_edges_from_the_vacuum_on_a_2x2_mesh_through_Gamma_eV": [-7.53, -5.3]}, "other_runs": "Those of the lone adatom, the clean slab and the other references are in this pair's record of two atoms, and each smaller cluster's in its own.", "notes_on_the_results": {"doubts": ["The program questioned the state or energy of the free atom in PBEsol (fractionally_occupied_shell) and the free atom in rev-vdW-DF2 (fractionally_occupied_shell)."]}, "run_times": ["relaxations with a learned potential, and not DFT, 4 runs (129 atoms): 1 to 21 s each on one shared H100.", "search for a cluster's structures on the learned potential PET-MAD-S v1.6.0 (129 atoms): 825 s on 8 vCPUs (AMD EPYC).", "search for a cluster's structures on the learned potential PET-OMat-S v1.0.0 (129 atoms): 662 s on 8 vCPUs (AMD EPYC).", "r²SCAN+rVV10 points of a first look at a cluster, in the DFT code, 11 runs (129 atoms): 142 to 554 s each on 8 vCPUs (AMD EPYC, AMD EPYC 9755, Intel Xeon).", "r²SCAN+rVV10 points of a first look at a cluster (first steps chosen on PET-MAD-S v1.6.0, corrected to them), in the DFT code, 4 runs (129 atoms): 215 to 446 s each on 8 vCPUs (AMD EPYC 9755, Intel Xeon).", "r²SCAN+rVV10 points of a first look at a cluster (first steps chosen on PET-OMat-S v1.0.0, corrected to them), in the DFT code, 3 runs (129 atoms): 261 to 790 s each on 8 vCPUs (AMD EPYC 9755, Intel Xeon).", "r²SCAN+rVV10 points that relax a cluster (first steps chosen on PET-MAD-S v1.6.0, corrected to them), in the DFT code, 2 runs (129 atoms): 132 to 500 s each on 8 vCPUs (AMD EPYC, Intel Xeon).", "r²SCAN+rVV10 points that relax a cluster, in the DFT code, 4 runs (129 atoms): 83 to 155 s each on 8 vCPUs (AMD EPYC, Intel Xeon).", "r²SCAN+rVV10 points that relax a cluster (first steps chosen on PET-OMat-S v1.0.0, corrected to them), in the DFT code, 2 runs (129 atoms): 369 to 551 s each on 8 vCPUs (AMD EPYC).", "r²SCAN+rVV10 points that relax a cluster, with the search for lower states (first steps chosen on PET-OMat-S v1.0.0, corrected to them), in the DFT code, 2 runs (129 atoms): 827 to 1,105 s each on 16 vCPUs (AMD EPYC, Intel Xeon).", "PBEsol points that relax a cluster, with the search for lower states (first steps chosen on PET-OMat-S v1.0.0, corrected to them), in the DFT code, 2 runs (129 atoms): 403 to 415 s each on 16 vCPUs (AMD EPYC).", "rev-vdW-DF2 points that relax a cluster, with the search for lower states (first steps chosen on PET-OMat-S v1.0.0, corrected to them), in the DFT code, 2 runs (129 atoms): 1,026 to 1,060 s each on 16 vCPUs (Intel Xeon).", "r²SCAN+rVV10 single points of a cluster lifted off its slab, with the search for lower states, in the DFT code, 2 runs (3 atoms): 218 to 592 s each on 8 vCPUs (AMD EPYC, Intel Xeon)."]}